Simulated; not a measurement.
{"formula": "La5Sn2As", "space_group": "I4/mcm", "property": "plasma frequency and Fermi velocity", "method": {"name": "r²SCAN", "program": "The DFT code and BoltzTraP2 26.3.1", "known_error": "In our tests on 28 metals, its plasma frequencies missed the measured ones by 13% in the median and were mostly too high, most of all in the magnets Fe and FeSn, at 1.7 and 2.6 times the measured."}, "notes": ["BoltzTraP2 interpolated the bands from 2041 irreducible k-points. The sums over the Fermi surface are at 300 K, without spin–orbit coupling. The plasma frequency is Drude's, unscreened. All electrons are taken to have one mean free path λ, which isn't calculated. Correlations that make electrons heavier are left out.", "These are the figures of the magnetic order that is given, and can change much with that order.", "The remaining notes are on the crystal's structure and ground state.", "r²SCAN can give a metal moments that are too large, or that the real one lacks, and can choose the wrong order."], "caution": "The crystal's structure or ground state is in some doubt; see the notes after the results.", "values": {"plasma_frequency_eV": 1.76, "rms_fermi_velocity_1e5_m_per_s": 2.13, "resistivity_times_mean_free_path_1e-16_ohm_m2": 37.0, "lowest_plasma_frequency_eV": 1.7, "highest_plasma_frequency_eV": 1.78, "resistivity_times_mean_free_path_along_best_axis_1e-16_ohm_m2": 35.2, "resistivity_times_mean_free_path_along_worst_axis_1e-16_ohm_m2": 41.1, "spin_polarisation_of_current_percent": 24}, "structure": {"cell": {"a": 8.453, "c": 14.065}, "sites": [["La", "4c", 0, 0, 0], ["La", "16l", 0.1684, 0.6684, 0.1542], ["Sn", "8h", 0.3706, 0.8706, 0], ["As", "4a", 0, 0, 0.25]], "relaxed_in": "r²SCAN", "starting_structure": "a guess, made by putting other elements into a known structure and scaling its cell"}, "ground_state": {"method": "r²SCAN", "program": "dft", "energy_above_hull_meV_per_atom": 125, "magnetic_order": "ferromagnetic", "kind_of_order_is_decided_in_this_method": false}, "notes_on_the_results": {"notes": ["The plasma frequency is 1.78 eV in the ab plane and 1.70 along c, with a root mean square of 1.76.", "The resistivity times λ is 35.2 × 10⁻¹⁶ Ω m² in the ab plane and 41.1 along c, with a harmonic mean of 37.0.", "The mean plasma frequency is 1.38 eV for the majority spin and 1.08 eV for the minority spin, which add in squares. In these sums the two spins have 0.51 and 0.31 states per eV and atom, with root-mean-square velocities of 2.13 and 2.13 × 10⁵ m/s. With one relaxation time, the current's spin polarisation is 24%, in favour of the majority spin.", "The remaining notes are on the crystal's structure and ground state.", "The magnetic order is undecided, since the lowest states are too close to rank with confidence."]}, "run_times": {"this_property": ["r²SCAN single point with band energies, 15 runs (16 atoms, 200 k-points, spin-polarised): from 39 s (bands at 22 k-points) to 3.7 min (bands at 320 k-points) on 16 vCPUs, summing to 34 min.", "BoltzTraP2, band interpolation and Boltzmann transport, 6 runs (16 atoms): from 3 s (23 bands, 114 irreducible k-points) to 56 s (23 bands, 2,041 irreducible k-points) on 4 vCPUs (AMD EPYC), summing to 91 s.", "Together these used 9.1 vCPU-hours."]}}